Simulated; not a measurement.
{"formula": "Y5Pd2Al4", "space_group": "Pbam", "property": "plasma frequency and Fermi velocity", "method": {"name": "r²SCAN", "program": "The DFT code and BoltzTraP2 26.3.1", "known_error": "In our tests on 28 metals, its plasma frequencies missed the measured ones by 13% in the median and were mostly too high, most of all in the magnets Fe and FeSn, at 1.7 and 2.6 times the measured."}, "notes": ["BoltzTraP2 interpolated the bands from 528 irreducible k-points. The sums over the Fermi surface are at 300 K, without spin–orbit coupling. The plasma frequency is Drude's, unscreened. All electrons are taken to have one mean free path λ, which isn't calculated. Correlations that make electrons heavier are left out."], "structure": {"cell": {"a": 7.853, "b": 17.602, "c": 3.582}, "sites": [["Y", "2a", 0, 0, 0], ["Y", "4g", 0.1176, 0.4205, 0], ["Y", "4g", 0.2303, 0.218, 0], ["Pd", "4h", 0.0121, 0.3045, 0.5], ["Al", "4h", 0.0774, 0.8491, 0.5], ["Al", "4h", 0.2115, 0.5711, 0.5]], "relaxed_in": "r²SCAN", "starting_structure": "a guess, made by putting other elements into another crystal's structure, and relaxing or resizing it with learned potentials"}, "values": {"plasma_frequency_eV": 2.65, "rms_fermi_velocity_1e5_m_per_s": 3.21, "resistivity_times_mean_free_path_1e-16_ohm_m2": 25.6, "lowest_plasma_frequency_eV": 1.48, "highest_plasma_frequency_eV": 3.8, "resistivity_times_mean_free_path_along_best_axis_1e-16_ohm_m2": 13.9, "resistivity_times_mean_free_path_along_worst_axis_1e-16_ohm_m2": 61.6}, "ground_state": {"method": "r²SCAN", "program": "dft", "energy_above_hull_meV_per_atom": 22, "magnetic_order": "none"}, "notes_on_the_results": {"notes": ["The plasma frequency is 3.80 eV along c, 2.08 along a and 1.48 along b, with a root mean square of 2.65. On their own k-mesh, these sums have 0.59 states per eV and atom at the Fermi level.", "The resistivity times λ is 13.9 × 10⁻¹⁶ Ω m² along c, 34.3 along a and 61.6 along b, with a harmonic mean of 25.6."]}, "run_times": {"this_property": ["r²SCAN single point with band energies, 7 runs (22 atoms, 96 k-points): from 14 s (bands at 40 k-points) to 51 s (bands at 528 k-points) on 16 vCPUs (AMD EPYC), summing to 4.1 min.", "BoltzTraP2, band interpolation and Boltzmann transport, 4 runs (22 atoms, 14 bands): from 2 s (40 irreducible k-points) to 4 s (528 irreducible k-points) on 4 vCPUs (Intel Xeon), summing to 12 s.", "Together these used 66 vCPU-minutes."]}}